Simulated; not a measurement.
{"formula": "Zr6Zn23As", "space_group": "Fm-3m", "property": "plasma frequency and Fermi velocity", "method": {"name": "r²SCAN", "program": "The DFT code and BoltzTraP2 26.3.1", "known_error": "In our tests on 28 metals, its plasma frequencies missed the measured ones by 13% in the median and were mostly too high, most of all in the magnets Fe and FeSn, at 1.7 and 2.6 times the measured."}, "notes": ["BoltzTraP2 interpolated the bands from 752 irreducible k-points. The sums over the Fermi surface are at 300 K, without spin–orbit coupling. The plasma frequency is Drude's, unscreened. All electrons are taken to have one mean free path λ, which isn't calculated. Correlations that make electrons heavier are left out."], "values": {"plasma_frequency_eV": 2.3, "rms_fermi_velocity_1e5_m_per_s": 2.74, "resistivity_times_mean_free_path_1e-16_ohm_m2": 27.1}, "structure": {"cell": {"a": 12.286}, "sites": [["Zr", "24e", 0.2872, 0, 0], ["Zn", "4a", 0, 0, 0], ["Zn", "24d", 0, 0.25, 0.25], ["Zn", "32f", 0.1231, 0.1231, 0.1231], ["Zn", "32f", 0.3326, 0.3326, 0.3326], ["As", "4b", 0.5, 0.5, 0.5]], "relaxed_in": "r²SCAN", "starting_structure": "a guess, made by putting other elements into another crystal's structure, and relaxing or resizing it with learned potentials"}, "ground_state": {"method": "r²SCAN", "program": "dft", "energy_above_hull_meV_per_atom": 0, "magnetic_order": "none"}, "notes_on_the_results": {"notes": ["On their own k-mesh, these sums have 0.42 states per eV and atom at the Fermi level."]}, "run_times": {"this_property": ["r²SCAN single point with band energies, 11 runs (30 atoms, 5×5×5 k-mesh): from 14 s (bands at 29 k-points) to 2.4 min (bands at 752 k-points) on 16 vCPUs (Intel Xeon), summing to 13 min.", "BoltzTraP2, band interpolation and Boltzmann transport, 6 runs (30 atoms, 8 bands): from 2 s (29 irreducible k-points) to 15 s (752 irreducible k-points) on 4 vCPUs (Intel Xeon), summing to 31 s.", "Together these used 3.4 vCPU-hours."]}}